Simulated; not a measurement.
{"formula": "Y11Pt4Zn9", "space_group": "Cmmm", "property": "Bader charges", "method": {"name": "r²SCAN, with Bader's analysis of the density", "program": "our DFT code", "known_error": "In our tests on over 100 crystals, our DFT code's and VASP's mean charges of an element differed by 0.01 e in the median, and by about 0.3 e at most, in perchlorates, where our DFT code's match a calculation with all the electrons."}, "notes": ["Sites are numbered by element in the order of the structure's list, and are given only where an element's atoms differ by 0.05 e or more.", "A Bader charge is not an oxidation state: in a salt it's usually smaller, and in an alloy it also counts how the atoms share the space.", "Our own script averages the atoms' charges, and gives any maximum of the density on a bond between two like atoms of a non-metal or metalloid to those atoms.", "Electrons between the atoms, as in an electride, count as an atom's unless the density has a maximum there.", "The values leave out spin–orbit coupling."], "values": {"mean_charges_e": {"Y": 1.57, "Pt": -1.9, "Zn": -1.07}, "charges_of_unlike_sites_e": {"Y1": 1.48, "Y2": 1.7, "Y3": 1.43, "Y4": 1.71, "Y5": 1.52, "Zn1": 0.02, "Zn2": -1.21, "Zn3": -1.21}, "mean_basin_volumes_Å3": {"Y": 16.6, "Pt": 28.4, "Zn": 25.7}}, "structure": {"cell": {"a": 13.908, "b": 20.891, "c": 3.636}, "sites": [["Y", "2a", 0, 0, 0], ["Y", "4g", 0.2804, 0, 0], ["Y", "4i", 0, 0.1699, 0], ["Y", "4i", 0, 0.3628, 0], ["Y", "8p", 0.243, 0.1703, 0], ["Pt", "8q", 0.1484, 0.4042, 0.5], ["Zn", "2c", 0.5, 0, 0.5], ["Zn", "8q", 0.1057, 0.262, 0.5], ["Zn", "8q", 0.1326, 0.0763, 0.5]], "relaxed_in": "r²SCAN", "starting_structure": "a guess, made by putting other elements into a known structure and scaling its cell"}, "ground_state": {"method": "r²SCAN", "program": "our DFT code", "energy_above_hull_meV_per_atom": 48, "magnetic_order": "none"}, "run_times": {"this_property": ["Our DFT code, r²SCAN single point with Bader charges (24 atoms, 168 k-points): 46 s on 16 vCPUs (Intel Xeon)."]}}